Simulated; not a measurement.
{"property": "cleavage", "host": "InSb", "host_structure": "zinc-blende", "plane": "(1 1 1)", "series": ["The cleavage of zinc-blende InSb", "The cleavage of zinc-blende crystals on (1 1 1)"], "definition": "The work of separation is the energy to part the crystal at a cut, per unit area, and so is the sum of the two new faces' energies. The rigid one moves the two sides apart with no atom relaxed, and the traction is its slope with the opening. The cut is the one with the lowest relaxed work that was found in the plane's own cell, and the lowest work also counts any wider cell that was searched. Griffith's toughness is the stress intensity at which a sharp mode-I crack on this plane releases the lowest work, by anisotropic elasticity in plane strain. It is given as a range over the directions of the crack's front. It leaves out lattice trapping and plastic flow, so a ductile metal's real toughness is far higher. The z axis is the plane's normal, so a slab's upper face is (1 1 1).", "method": "r²SCAN in VASP 6.6.1 (a patched build), on 10 atoms that are 18.9 Å thick, in a cell of 4.64 × 4.64 Å at 60°, with about 12.5 Å of vacuum once they're apart. The learned potential PET-MAD ranked 3 cuts of the plane's own cell, and searched the lowest for other forms, in 62 relaxations from shakes and bursts of heat. It searched 1 doubled cell and the 2×2 one likewise, for reconstructions and stepped cuts, in 3538 more. r²SCAN then relaxed the starts that are listed, and every value and structure here is DFT's. No atom was added or removed, and a reconstruction of a longer period would be missed. Proposed forms in which a layer peels off were left out, since in a metastable crystal they begin another phase. So were clean faces on which the search's heat or hard shakes had put an atom on another element's site, or sunk one metal below another, which takes diffusion. The slab's middle, with 2 of its atoms, was held as in the crystal. The rest was relaxed on 25 k-points, and the energy is on 64 k-points, with Gaussian smearing of 0.1 eV and, where its faces differ, a dipole correction. A relaxation had that only if the slab has a gap and its two vacuum levels differ by over 1 eV. The closed cell has the same points in the plane, and its cut was opened by lengthening its third vector, with fewer points along that as it opens. All values are from plane waves to 600 eV and the PAW datasets In_d_GW and Sb_d_GW. Stresses were corrected for the basis's Pulay stress. Moments, parallel on each face, were tried on the atoms that lose bonds, in the rigid cut and in any low slab with a gap under 0.6 eV. A magnetic state is given if it's over 4 meV lower, so where moments are just setting in, a traction can be too high by a few per cent of the peak. PBEsol and r²SCAN+rVV10 repeated the key energies, and the traction at r²SCAN's peak, as single points on its structures, strained to their own lattices, but for r²SCAN+rVV10, which is on r²SCAN's. HSE06 repeated the relaxed work on the unstrained structures and 12 k-points, with r²SCAN's change to the finer mesh added. The other functionals had the starting moments of r²SCAN's magnetic states, and tried no others. Bader's charges are from critic2. Neighbours are listed out to 3.46 Å, or to 1.22 times the nearest one's distance if that is more, and gaps are those on the k-mesh. There is no spin–orbit coupling, zero-point motion or temperature.", "known_errors": "On the cases calculated so far, the main method missed its check against published measurements, most of them taken from abstracts or at second hand: Griffith's toughness was off by 31% (0.18 MPa√m) at the median of 37 measured planes of brittle crystals, and too low in 25, and the order was right in 92% of the pairs whose measurements differ by over 30%. The plane of lowest toughness was one that is seen to cleave most readily in 36 of 47 crystals. In a sample of planes, a finer k-mesh or a thicker slab moved the work by under 1%, but by 3% where a face reconstructs deeply. Single points in a second code, our DFT code, on the same structures gave most works within 2%, and all within about 4%. With dispersion a slab still attracts its images: twice the vacuum raised such functionals' works by up to 0.013 J/m², which is 3% of a layered crystal's. A harder search of the wider cells was then added wherever a wider form competes, except in metallic elements, but such a plane may have a still lower one. The traction is that of the cut of the lowest rigid work, and on the learned potential another cut's peak is over 10% lower in 4% of planes.", "doubts": ["Some of these results are doubtful; see the notes after them."], "rigid_work_of_separation_J_per_m2": {"r2SCAN": 1.626, "PBEsol": 1.598, "r2SCAN+rVV10": 1.819}, "relaxed_work_of_separation_in_a_wider_cell_J_per_m2": {"r2SCAN": 1.054, "PBEsol": 0.983, "r2SCAN+rVV10": 1.241, "HSE06": 1.069}, "agreement_on_the_lowest_work": "The methods span 0.258 J/m², or 24% of their mean size.", "peak_traction_GPa": {"r2SCAN": 9.71, "PBEsol": 9.46, "r2SCAN+rVV10": 10.2}, "agreement_on_the_traction": "The methods span 0.74 GPa, or 8% of their mean size.", "opening_at_the_peak_r2SCAN_ang": 0.64, "Griffith_toughness_r2SCAN_MPa_sqrt_m": [0.258, 0.26], "stiffness_along_the_normal_r2SCAN_GPa": 82, "cut": {"bonds_broken_in_the_cell": "1 In–Sb of 2.84 Å", "outermost_atoms": "1 In on the upper face and 1 Sb on the lower", "gap_between_its_atomic_planes_ang": 2.84, "bonds_broken_per_nm2": 5.4, "rigid_work_per_broken_bond_r2SCAN_eV": 1.89}, "perfect_crystal_r2SCAN": {"space_group": "F-43m (216)", "conventional_cell_to_which_the_indices_refer": {"a_ang": 6.558}, "gap_eV": 0.0, "atoms": [{"element": "Sb", "neighbours_ang": "4 In at 2.840", "bader_charge_e": -0.52}, {"element": "In", "neighbours_ang": "4 Sb at 2.840", "bader_charge_e": 0.52}]}, "rigid_opening_r2SCAN": {"columns": ["opening_ang", "energy_J_per_m2", "traction_GPa", "gap_eV", "largest_moment_muB"], "rows": ["0 | 0.0 | 0.0 | 0.0 | –", "0.15 | 0.041 | 5.06 | 0.0 | –", "0.3 | 0.14 | 7.84 | 0.0 | –", "0.45 | 0.27 | 9.21 | 0.0 | –", "0.6 | 0.413 | 9.69 | 0.0 | –", "0.64 | 0.452 | 9.71 | 0.0 | –", "0.8 | 0.606 | 9.48 | 0.0 | –", "1.05 | 0.833 | 8.52 | 0.0 | –", "1.4 | 1.1 | 6.6 | 0.0 | –", "1.9 | 1.362 | 3.8 | 0.0 | 0.12", "2.6 | 1.542 | 1.24 | 0.0 | 0.17", "3.6 | 1.603 | 0.21 | 0.0 | 0.18", "apart | 1.626 | – | 0.0 | 0.22"]}, "starts_on_the_coarser_mesh_r2SCAN": [{"start": "the rigid cut", "work_J_per_m2": 1.75}, {"start": "the potential's lowest", "work_J_per_m2": 1.69}, {"start": "a trial of moments", "work_J_per_m2": 1.69}, {"start": "a trial of moments", "work_J_per_m2": 1.67, "ended": "as the one given"}, {"start": "a shake of the best", "work_J_per_m2": 1.67}, {"start": "the potential's lowest", "cells": 4, "cut": "another, which is stepped", "work_J_per_m2": 1.05, "ended": "as the one given"}, {"start": "the potential's lowest", "cells": 2, "cut": "another, which is stepped", "work_J_per_m2": 1.31}, {"start": "the potential's lowest", "cells": 4, "work_J_per_m2": 1.35}, {"start": "a shake of the best", "cells": 4, "cut": "another, which is stepped", "work_J_per_m2": 1.05}], "relaxed_slab_r2SCAN": {"slab_gap_eV": 0.0, "work_function_eV": {"upper_face": 3.99, "lower_face": 5.2}, "moment_muB_per_cell": 0.54, "outermost_atoms_of_the_upper_face": [{"element": "Sb", "depth_ang": 0.0, "moved_outwards_ang": 0.24, "moved_sideways_ang": 0.0, "neighbours_ang": "3 In at 2.823, 1 In at 3.035", "bader_charge_e": -0.43, "moment_muB": 0.0}, {"element": "In", "depth_ang": 0.89, "moved_outwards_ang": -1.61, "moved_sideways_ang": 0.0, "neighbours_ang": "3 Sb at 2.823, 3 In at 3.428", "bader_charge_e": 0.39, "moment_muB": 0.0}], "outermost_atoms_of_the_lower_face": [{"element": "Sb", "depth_ang": 0.0, "moved_outwards_ang": 0.09, "moved_sideways_ang": 0.0, "neighbours_ang": "3 In at 2.845", "bader_charge_e": -0.37, "moment_muB": 0.2}, {"element": "In", "depth_ang": 0.96, "moved_outwards_ang": 0.07, "moved_sideways_ang": 0.0, "neighbours_ang": "3 Sb at 2.845, 1 Sb at 2.889", "bader_charge_e": 0.47, "moment_muB": 0.0}], "structure": {"cell_ang": [[4.637, 0.0, 0.0], [2.319, 4.016, 0.0], [0.0, 0.0, 28.6]], "atoms_ang": ["Sb 0.000 0.002 6.160", "In 2.319 1.341 7.124", "Sb 2.319 1.341 10.013", "In 4.638 2.679 10.947", "Sb 4.638 2.679 13.823", "In 6.956 4.018 14.770", "Sb 6.956 4.018 17.652", "In 9.275 5.357 18.598", "Sb 9.275 5.357 21.632", "In 11.594 6.696 20.738"]}}, "slab_in_the_wider_cell_r2SCAN": {"cell": "9.27 × 9.27 Å at 60°", "sort": "a stepped cut, which shares the atoms otherwise between the sides", "slab_gap_eV": 0.0, "work_function_eV": {"upper_face": 4.22, "lower_face": 4.55}, "outermost_atoms_of_the_upper_face": [{"element": "In", "depth_ang": 0.0, "neighbours_ang": "2 Sb at 2.799, 1 Sb at 2.894", "bader_charge_e": 0.44}, {"element": "Sb", "depth_ang": 0.03, "neighbours_ang": "2 In at 2.799, 1 In at 2.889", "bader_charge_e": -0.36}, {"element": "Sb", "depth_ang": 0.11, "neighbours_ang": "1 In at 2.879, 3 In at 2.893", "bader_charge_e": -0.61}], "outermost_atoms_of_the_lower_face": [{"element": "In", "depth_ang": 0.0, "neighbours_ang": "3 Sb at 2.939", "bader_charge_e": 0.49}, {"element": "Sb", "depth_ang": 1.1, "neighbours_ang": "3 In at 2.834", "bader_charge_e": -0.38}, {"element": "Sb", "depth_ang": 1.47, "neighbours_ang": "3 In at 2.882, 1 In at 2.940", "bader_charge_e": -0.55}, {"element": "Sb", "depth_ang": 1.49, "neighbours_ang": "3 In at 2.883, 1 In at 2.938", "bader_charge_e": -0.55}, {"element": "In", "depth_ang": 2.07, "neighbours_ang": "3 Sb at 2.877, 1 Sb at 2.992", "bader_charge_e": 0.56}], "structure": {"cell_ang": [[9.275, 0.0, 0.0], [4.637, 8.032, 0.0], [0.0, 0.0, 31.4]], "atoms_ang": ["Sb 2.324 1.476 9.146", "Sb 4.522 5.284 9.146", "Sb 6.963 1.336 8.760", "Sb 9.400 5.284 9.130", "In 2.331 4.011 7.660", "In 6.963 6.691 9.731", "In 9.117 2.587 10.113", "In 11.594 6.878 10.113", "Sb 4.641 2.677 12.932", "Sb 6.957 6.694 12.723", "Sb 9.273 2.677 12.932", "Sb 11.594 6.698 12.932", "In 4.807 2.581 10.114", "In 9.276 8.033 13.823", "In 11.594 4.017 13.823", "In 13.913 8.033 13.823", "Sb 6.957 4.017 16.663", "Sb 9.276 8.033 16.663", "Sb 11.594 4.017 16.663", "Sb 13.913 8.033 16.663", "In 6.957 4.017 13.823", "In 11.594 9.372 17.610", "In 13.913 5.356 17.610", "In 16.232 9.372 17.610", "Sb 9.270 5.359 20.468", "Sb 11.598 9.370 20.441", "Sb 13.908 5.369 20.440", "Sb 16.218 9.370 20.440", "In 9.276 5.356 17.610", "In 13.909 10.704 21.450", "In 16.217 6.703 21.448", "In 18.545 10.714 21.363", "Sb 11.899 6.885 24.317", "Sb 13.901 10.352 24.317", "Sb 15.904 6.884 24.314", "Sb 18.538 10.718 24.242", "In 11.598 6.702 21.450", "In 16.033 12.164 24.348", "In 18.538 7.828 24.346", "In 21.041 12.163 24.346"]}}, "notes_on_the_results": {"doubts": ["The narrow slab relaxed without the dipole correction, though its faces' levels differ by 1.2 eV. With it its ions would move a little, and those levels with them.", "The cut's two faces differ, and charge or a field can pass between them through so thin a slab. The work may then depend on its thickness. The rigid cut has no gap, as is usual for a polar cut, whose work may be much lower with a stepped cut in a larger cell than was searched.", "HSE06 ended with another total moment than r²SCAN's, so its value may be another state's."]}, "run_times": ["r²SCAN relaxation of the crystal, in VASP (2 atoms): 274 s on 16 vCPUs (AMD EPYC).", "a search of cuts and their faces on the learned potential PET-MAD (10 atoms): 127 s on 16 vCPUs (AMD EPYC).", "r²SCAN relaxation of a slab, in VASP, 6 runs (10 to 20 atoms): 385 to 5,088 s each on 16 vCPUs (AMD EPYC).", "r²SCAN trial of moments, in VASP, 3 runs (10 to 20 atoms): 447 to 3,172 s each on 16 vCPUs (AMD EPYC, Intel Xeon).", "r²SCAN relaxation of a slab, from a shake, in VASP (10 atoms): 3,729 s on 16 vCPUs (AMD EPYC).", "r²SCAN single point of the closed cell, in VASP, 2 runs (10 atoms): 93 to 290 s each on 16 vCPUs (AMD EPYC, Intel Xeon).", "r²SCAN single point of a slab, in VASP, 3 runs (10 atoms): 543 to 908 s each on 16 vCPUs (AMD EPYC, Intel Xeon).", "r²SCAN single point of a partly opened cut, in VASP, 11 runs (10 atoms): 304 to 1,131 s each on 16 vCPUs (AMD EPYC).", "PBEsol relaxation of the crystal, in VASP (2 atoms): 51 s on 16 vCPUs (AMD EPYC).", "PBEsol single point of the closed cell, in VASP (10 atoms): 112 s on 16 vCPUs (Intel Xeon).", "PBEsol single point of a slab, in VASP, 4 runs (10 atoms): 303 to 714 s each on 16 vCPUs (AMD EPYC).", "PBEsol single point of a partly opened cut, in VASP (10 atoms): 126 s on 16 vCPUs (AMD EPYC).", "r²SCAN+rVV10 single point of the closed cell, in VASP (10 atoms): 204 s on 16 vCPUs (AMD EPYC).", "r²SCAN+rVV10 single point of a slab, in VASP, 4 runs (10 atoms): 947 to 1,534 s each on 16 vCPUs (AMD EPYC, Intel Xeon).", "r²SCAN+rVV10 single point of a partly opened cut, in VASP (10 atoms): 367 s on 16 vCPUs (AMD EPYC).", "HSE06 single point of the closed cell, in VASP (10 atoms): 2,038 s on 32 vCPUs (AMD EPYC).", "HSE06 single point of a slab, in VASP, 3 runs (10 to 40 atoms): 7,661 to 24,703 s each on 32 vCPUs (AMD EPYC, Intel Xeon).", "a search of faces in a wider cell on the learned potential PET-MAD, 7 runs (20 to 40 atoms): 684 to 4,782 s each on 16 vCPUs (AMD EPYC, Intel Xeon).", "r²SCAN relaxation of a slab, in VASP, 4 runs (40 atoms): 4,019 to 13,820 s each on 32 vCPUs (AMD EPYC).", "r²SCAN trial of moments, in VASP, 4 runs (40 atoms): 7,453 to 12,553 s each on 32 vCPUs (AMD EPYC).", "r²SCAN relaxation of a slab, from a shake, in VASP (40 atoms): 8,843 s on 32 vCPUs (AMD EPYC).", "r²SCAN single point of a slab, in VASP, 4 runs (40 atoms): 1,685 to 5,982 s each on 32 vCPUs (AMD EPYC, Intel Xeon).", "PBEsol single point of a slab, in VASP, 2 runs (40 atoms): 7,062 to 11,659 s each on 32 vCPUs (AMD EPYC).", "r²SCAN+rVV10 single point of a slab, in VASP, 2 runs (40 atoms): 7,922 to 9,819 s each on 32 vCPUs (AMD EPYC, Intel Xeon).", "a single point, in VASP, with no result as it passed its time limit: 36,004 s on 32 vCPUs (AMD EPYC).", "r²SCAN phonons and stiffness of the unstrained crystal, in VASP (32 atoms): 2,986 s on 32 vCPUs (AMD EPYC)."]}